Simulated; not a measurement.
{"formula": "RbLuP2S6", "space_group": "P-1", "property": "effective masses", "method": {"name": "r²SCAN without spin–orbit coupling or phonons, as the bare bands' conductivity masses, averaged over each edge's carriers at 300 K", "program": "The DFT code and BoltzTraP2 26.3.1", "known_error": "In our tests against HSE06 with spin–orbit coupling, r²SCAN's mean masses were 8% off for the electrons of 12 semiconductors and 13% off for the holes of nine, which were mostly too light."}, "notes": ["A carrier's mass is the harmonic mean over directions.", "The distance to the next band is the least at one k-point, among the states within 0.1 eV of the edge.", "Coordinates of k are in the reciprocal axes of the conventional cell.", "The remaining notes are on the crystal's structure and ground state.", "The gap in r²SCAN is typically 20 to 30% too narrow, by our tests."], "structure": {"cell": {"a": 7.093, "b": 7.267, "c": 9.647, "alpha": 94.51, "beta": 94.11, "gamma": 89.56}, "sites": [["Rb", "2i", 0.0038, 0.0854, 0.2482], ["Lu", "2i", 0.4489, 0.6125, 0.2746], ["P", "2i", 0.1586, 0.5152, 0.9847], ["P", "2i", 0.4511, 0.8888, 0.562], ["S", "2i", 0.1803, 0.4722, 0.7755], ["S", "2i", 0.2115, 0.7839, 0.4579], ["S", "2i", 0.2365, 0.769, 0.0678], ["S", "2i", 0.3074, 0.3313, 0.0955], ["S", "2i", 0.3501, 0.3156, 0.4589], ["S", "2i", 0.4378, 0.0153, 0.753]], "relaxed_in": "r²SCAN", "starting_structure": "a guess, made by putting other elements into another crystal's structure, and relaxing or resizing it with learned potentials"}, "values": {"electron_mass_mₑ": 1.6, "electron_masses_by_direction_mₑ": {"at 7° from [011]": 0.87, "at 28° from a": 2.3, "at 9° from [1−11]": 3.0}, "electron_density_of_states_mass_mₑ": 3.0, "effective_density_of_conduction_states_at_300_K_per_cm3": 1.3e+20, "conduction_bottom_at": "near k = (0.19, 0.42, −0.35)", "distance_to_the_next_conduction_band_eV": 0.15, "hole_mass_mₑ": 2.2, "hole_masses_by_direction_mₑ": {"at 15° from [10−1]": 1.5, "at 23° from the normal to the bc plane": 1.7, "at 10° from b": 7.9}, "hole_density_of_states_mass_mₑ": 3.8, "effective_density_of_valence_states_at_300_K_per_cm3": 1.8e+20, "valence_top_at": "zone-boundary point k = (0.5, 0.5, 0)", "distance_to_the_next_valence_band_eV": 0.1}, "ground_state": {"method": "r²SCAN", "program": "dft", "energy_above_hull_meV_per_atom": 0, "magnetic_order": "none"}, "run_times": {"this_property": ["r²SCAN single point with band energies, 5 runs (20 atoms, 24 k-points): from 7 s (bands at 61 k-points) to 53 s (bands at 320 k-points) on 16 vCPUs, summing to 2.4 min.", "r²SCAN single point with band energies (20 atoms, 24 k-points, bands at 1 k-point): 19 s on 4 vCPUs (Intel Xeon).", "BoltzTraP2, band interpolation and Boltzmann transport (20 atoms, 8 bands, 559 irreducible k-points): 5 s on 4 vCPUs (AMD EPYC).", "Together these used 39 vCPU-minutes."]}}